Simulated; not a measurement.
{"formula": "Sc5GeO5", "space_group": "C2/m", "property": "orbital make-up of the electronic states", "method": {"name": "r²SCAN, with Löwdin's projections of the states", "program": "our DFT code", "known_error": "In our tests on 61 crystals, our DFT code and VASP agreed within 0.05 eV on a centre and 1 point on a share nine times in ten, but another choice of orbitals often changes a share by 10 to 60% of itself, and typically moves a centre by 0.1 eV, or by 0.3 for an early metal's d and 0.7 for a metal's p."}, "notes": ["Our DFT code projects the states on free atoms' orbitals, made orthogonal by Löwdin's method, and our own script averages over energy, so counts and shares are approximate.", "A shell's centre is the mean energy of the middle 80% of its filled states, over all its element's atoms, and its marks are the means around their 10% and 90% points. Its count includes its share of the bonds, so a formally empty shell has one too.", "What a shell has below the lowest energy that is counted, as in the 2s bands of N, O and F, is left out, so its count can be short.", "Energies are from the Fermi level, and states are counted down to −12 eV, or −17 for Ge 4s. A shell may have gaps between its marks, so its centre is a mean and needn't be a level. Weight in a distant band can pull a mark far out, and the centre too.", "Densities of states are of both spins, and are converged to about 5%, except beside narrow peaks and in dips. Those at the Fermi level are averaged over about 0.1 eV, so beside a steep edge they take in its tail.", "The rest of the states lies in shells that aren't named, such as most elements' outer s, or in no orbital, as between the atoms. Most metals' empty p shells aren't projected on, so their neighbours' counts and shares take in part of that weight.", "The d shell of Sc is wide enough to take in part of the neighbours' states, so its weight in the filled states and at the Fermi level can be too high."], "caution": "The crystal's structure or ground state is in some doubt; see the notes after the results.", "structure": {"cell": {"a": 11.037, "b": 4.78, "c": 6.783, "beta": 117.21}, "sites": [["Sc", "2a", 0, 0, 0], ["Sc", "4i", 0.2736, 0, 0.6627], ["Sc", "4i", 0.3517, 0, 0.2007], ["Ge", "2b", 0, 0.5, 0], ["O", "2d", 0, 0.5, 0.5], ["O", "4i", 0.1698, 0, 0.8443], ["O", "4i", 0.2028, 0, 0.3207]], "relaxed_in": "r²SCAN", "starting_structure": "a guess, made by putting other elements into a known structure and scaling its cell"}, "values": {"filled_shells": {"Sc 3d": {"electrons_per_atom": 1.5, "centre_eV": -4.33, "lower_mark_eV": -7.0, "upper_mark_eV": -0.9}, "Ge 4s": {"electrons_per_atom": 1.3, "centre_eV": -9.49, "lower_mark_eV": -9.8, "upper_mark_eV": -7.6}, "Ge 4p": {"electrons_per_atom": 3.4, "centre_eV": -2.57, "lower_mark_eV": -4.9, "upper_mark_eV": -1.8}, "O 2p": {"electrons_per_atom": 5.0, "centre_eV": -5.61, "lower_mark_eV": -6.7, "upper_mark_eV": -4.2}}, "states_at_the_fermi_level_per_eV_per_atom": 0.2, "mean_states_per_eV_per_atom_in_ranges_from_the_fermi_level": {"−1.5 to 0 eV": 0.07, "−0.3 to 0 eV": 0.17, "0 to 0.3 eV": 0.22, "0 to 1.5 eV": 0.48}, "shares_at_the_fermi_level_percent": {"Sc 3d": 90, "O 2p": 5, "Ge 4p": 3, "the rest": 3}, "states_at_the_fermi_level_per_eV_per_atom_of_its_element": {"Sc 3d": 0.4, "Ge 4s": 0.001, "Ge 4p": 0.057, "O 2p": 0.02}}, "ground_state": {"method": "r²SCAN", "program": "our DFT code", "energy_above_hull_meV_per_atom": 437, "magnetic_order": "none"}, "notes_on_the_results": {"notes": ["Within 1.5 eV of the Fermi level the density of states, per eV and atom and averaged over about 0.1 eV, is highest (0.78) at +1.10 eV. Within 1.5 eV of the Fermi level it is lowest (0.003) at −1.05 eV.", "The remaining notes are on the crystal's structure and ground state.", "The crystal's relaxation moved far from the starting structure."]}, "run_times": {"this_property": ["Our DFT code, r²SCAN single point with density of states (11 atoms, 384 k-points, 2,475-point k-mesh for the density of states): 31 s on 16 vCPUs (AMD EPYC)."]}}